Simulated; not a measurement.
{"formula": "HfV4S8", "space_group": "P6_3/mmc", "property": "effective masses", "method": {"name": "r²SCAN without spin–orbit coupling or phonons, as the bare bands' conductivity masses, averaged over each edge's carriers at 300 K", "program": "The DFT code and BoltzTraP2 26.3.1"}, "notes": ["A carrier's mass is the harmonic mean over directions.", "The distance to the next band is the least at one k-point, among the states within 0.1 eV of the edge.", "The masses are averaged over magnetic domains.", "The moments are held in their order, which a real crystal may have lost at 300 K. Another order, even of nearly the same energy, can halve or double a heavy mass.", "The remaining notes are on the crystal's structure and ground state.", "A non-collinear magnetic order, of which none was calculated, may be lower.", "r²SCAN can choose the wrong magnetic order, or give one to a crystal that really has none."], "caution": "Some of these results are doubtful; see the notes after them.", "structure": {"cell": {"a": 6.519, "c": 12.458}, "sites": [["Hf", "2a", 0, 0, 0], ["V", "2b", 0, 0, 0.25], ["V", "6h", 0.4916, 0.9832, 0.25], ["S", "4f", "1/3", "2/3", 0.1297], ["S", "12k", 0.1683, 0.3366, 0.6328]], "relaxed_in": "r²SCAN", "starting_structure": "a guess, made by putting other elements into a known structure and scaling its cell"}, "values": {"electron_mass_mₑ": 3.5, "electron_masses_by_direction_mₑ": {"in the ab plane": 2.5, "along c": 15}, "electron_density_of_states_mass_mₑ": 6.1, "effective_density_of_conduction_states_at_300_K_per_cm3": 3.8e+20, "distance_to_the_next_conduction_band_of_its_spin_eV": 0.0, "hole_mass_mₑ": 2.4, "hole_masses_by_direction_mₑ": {"in the ab plane": 1.9, "along c": 4.3}, "hole_density_of_states_mass_mₑ": 2.4, "effective_density_of_valence_states_at_300_K_per_cm3": 9.4e+19, "distance_to_the_next_valence_band_of_its_spin_eV": 0.0}, "ground_state": {"method": "r²SCAN", "program": "dft", "energy_above_hull_meV_per_atom": 113, "magnetic_order": "antiferromagnetic"}, "notes_on_the_results": {"notes": ["The gap of these bands, 0.38 eV, is well under HSE06's, 1.20, but HSE06 can overstate the gaps of such compounds, so either may be the nearer.", "The real crystal may be a metal, without these band edges.", "The magnetic cell is twice as large as the crystal's primitive cell. That folds the bands, so the next band can be the same one, brought from another wavevector.", "The remaining notes are on the crystal's structure and ground state.", "In its magnetic order, a distortion shifts atoms by up to 0.01 Å, which is averaged out in the structure that is given.", "Without a U, the gap in r²SCAN of a compound with moments on an open d shell can be several times too narrow."], "on_the_method": {"known_error": "We have no test on magnets or on bands as narrow as its electrons', whose masses depend strongly on the functional, and whose real carriers often hop as small polarons."}}, "run_times": {"this_property": ["r²SCAN single point with band energies, 9 runs (52 atoms, 128 k-points, spin-polarised): from 3.2 min (bands at 1 k-point) to 14 min (bands at 243 k-points) on 16 vCPUs (AMD EPYC), summing to 84 min.", "BoltzTraP2, band interpolation and Boltzmann transport (52 atoms, 34 bands, 411 irreducible k-points): 14 s on 4 vCPUs (AMD EPYC).", "Together these used 23 vCPU-hours."]}}